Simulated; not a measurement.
{"formula": "BaPtCm2O5", "space_group": "P4/mbm", "property": "effective masses", "method": {"name": "r²SCAN without spin–orbit coupling or phonons, as the bare bands' conductivity masses, averaged over each edge's carriers at 300 K", "program": "The DFT code and BoltzTraP2 26.3.1"}, "notes": ["A carrier's mass is the harmonic mean over directions.", "The distance to the next band is the least at one k-point, among the states within 0.1 eV of the edge.", "The moments are held in their order, which a real crystal may have lost at 300 K. Another order, even of nearly the same energy, can halve or double a heavy mass.", "In reality an actinide's 5f bands are much changed by spin–orbit coupling and by correlation, which are left out, so the figures for any edge that is made of them are only a rough guide.", "The remaining notes are on the crystal's structure and ground state.", "Nearly all the compounds of Cm from which the hull is built are copies of like elements' compounds, so a missing competing phase is likelier than usual.", "The gap in r²SCAN is typically 20 to 30% too narrow, by our tests.", "With spin–orbit coupling a gap in r²SCAN is usually too narrow, so it needn't be nearer the real one than the gap without.", "r²SCAN can choose the wrong magnetic order, or give one to a crystal that really has none."], "caution": "Some of these results are doubtful; see the notes after them.", "values": {"electron_mass_mₑ": 3.5, "electron_masses_by_direction_mₑ": {"in the ab plane": 2.5, "along c": 20}, "electron_density_of_states_mass_mₑ": 4.7, "effective_density_of_conduction_states_at_300_K_per_cm3": 2.6e+20, "distance_to_the_next_conduction_band_of_its_spin_eV": 0.0, "hole_mass_mₑ": 5.5, "hole_masses_by_direction_mₑ": {"in the ab plane": 5.1, "along c": 6.3}, "hole_density_of_states_mass_mₑ": 15, "effective_density_of_valence_states_at_300_K_per_cm3": 1.4e+21, "distance_to_the_next_valence_band_of_its_spin_eV": 0.0}, "structure": {"cell": {"a": 6.72, "c": 5.935}, "sites": [["Ba", "2a", 0, 0, 0], ["Pt", "2d", 0, 0.5, 0], ["Cm", "4h", 0.174, 0.674, 0.5], ["O", "2b", 0, 0, 0.5], ["O", "8k", 0.359, 0.859, 0.253]], "relaxed_in": "r²SCAN", "starting_structure": "a guess, made by putting other elements into another crystal's structure, with its cell estimated from like compounds, by learned potentials and a fit to DFT's volumes"}, "ground_state": {"method": "r²SCAN", "program": "dft", "energy_above_hull_meV_per_atom": 0, "magnetic_order": "antiferromagnetic"}, "notes_on_the_results": {"notes": ["Two bands of one spin meet at the conduction bottom, to within 5 meV.", "Two bands of one spin meet at the valence top, to within 5 meV.", "The magnetic cell is twice as large as the crystal's primitive cell. That folds the bands, so the next band can be the same one, brought from another wavevector.", "The remaining notes are on the crystal's structure and ground state.", "The ground state's band edges weren't searched for again with spin–orbit coupling, so its gap with that may be too wide."], "on_the_method": {"known_error": "We have no test on magnets or on bands as narrow as its electrons' and holes', whose masses depend strongly on the functional, and whose real carriers often hop as small polarons."}}, "run_times": {"this_property": ["r²SCAN single point with band energies, 10 runs (36 atoms, 72 k-points, spin-polarised): from 49 s (bands at 2 k-points) to 4.8 min (bands at 160 k-points) on 16 vCPUs (Intel Xeon), summing to 28 min.", "BoltzTraP2, band interpolation and Boltzmann transport (36 atoms, 34 bands, 371 irreducible k-points): 9 s on 4 vCPUs (AMD EPYC).", "Together these used 7.5 vCPU-hours."]}}